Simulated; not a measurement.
{"series": "OH replaced by X (2.5 per nm², or 1/3 for each (1×1) cell of the unreconstructed face), on a rearranged form of hydroxylated hexagonal La₂O₃(0001), with OH", "what_changes": "the halogen X", "about": "These values are gathered from the members' own records, and the series may have further members that aren't given here. A pair of members is compared in the methods that have both. The methods disagree on it if two put it in opposite orders, each by more than any stated margin, and it's otherwise too close to tell if one is within that margin. Signs are counted likewise. A percentage is null where the mean size is within the margin. Agreement between methods doesn't show that they're right.", "quantities": [{"quantity": "the mean energy of OH(surface) + HX(g) → X(surface) + H₂O(g), in eV", "methods_and_checks": ["r²SCAN+rVV10, on the lowest structures that a search on learned potentials and DFT's relaxations found. A mean or a change counts from the starting surface. RPBE, rev-vdW-DF2 and HSE06 are single points on the r²SCAN+rVV10 structures and lattice, and of those only rev-vdW-DF2 has dispersion. The cell keeps the untreated lattice, so a modified layer can be strained. Energies have no zero-point, thermal or spin–orbit terms, and none is a barrier. These values haven't been checked against measurements. The starting surface is a rearranged form, which a search with nothing added found below the surface as it was first made."], "members": [{"member": "F", "note": "The added atoms lie on the surface, and break none of its back bonds. These changes count from a shifted, turned or mirrored copy of the starting surface, which is nearer to this structure.", "r²SCAN+rVV10": -0.92, "RPBE": -0.94, "rev-vdW-DF2": -0.87, "HSE06": -0.93}, {"member": "Cl", "note": "Back bonds broken in the cell, besides those of the atoms that were exchanged: 2. Added atoms that lie beneath a neighbour: 0. New bonds among the surface's own atoms: 6 La–O. These changes count from a shifted, turned or mirrored copy of the starting surface, which is nearer to this structure.", "r²SCAN+rVV10": -1.16, "RPBE": -1.05, "rev-vdW-DF2": -1.08, "HSE06": -1.14}, {"member": "Br", "note": "Back bonds broken in the cell, besides those of the atoms that were exchanged: 2. Added atoms that lie beneath a neighbour: 0. New bonds among the surface's own atoms: 6 La–O. These changes count from a shifted, turned or mirrored copy of the starting surface, which is nearer to this structure.", "r²SCAN+rVV10": -1.34, "RPBE": -1.12, "rev-vdW-DF2": -1.22, "HSE06": -1.28}], "agreement": {"margin": 0.03, "all methods": {"on_each_member's_sign": {"agree": 3, "disagree": 0}, "on_each_pair's_order": {"agree": 3, "disagree": 0}}, "RPBE against r²SCAN+rVV10": {"on_each_member's_sign": {"agree": 3, "disagree": 0}, "on_each_pair's_order": {"agree": 3, "disagree": 0}, "mean_difference": 0.103, "mean_absolute_difference_as_percent_of_the_mean_size": 10.2, "mean_absolute_difference_in_changes_between_members_as_percent_of_their_mean_size": 57.1}, "rev-vdW-DF2 against r²SCAN+rVV10": {"on_each_member's_sign": {"agree": 3, "disagree": 0}, "on_each_pair's_order": {"agree": 3, "disagree": 0}, "mean_difference": 0.0833, "mean_absolute_difference_as_percent_of_the_mean_size": 7.3, "mean_absolute_difference_in_changes_between_members_as_percent_of_their_mean_size": 16.7}, "HSE06 against r²SCAN+rVV10": {"on_each_member's_sign": {"agree": 3, "disagree": 0}, "on_each_pair's_order": {"agree": 3, "disagree": 0}, "mean_difference": 0.0233, "mean_absolute_difference_as_percent_of_the_mean_size": 2.6, "mean_absolute_difference_in_changes_between_members_as_percent_of_their_mean_size": 16.7}}}, {"quantity": "the rise of the vacuum level over the slab's inside, in eV", "methods_and_checks": [{"for": ["F"], "about": "r²SCAN+rVV10, on the lowest structures that a search on learned potentials and DFT's relaxations found. A mean or a change counts from the starting surface. RPBE, rev-vdW-DF2 and HSE06 are single points on the r²SCAN+rVV10 structures and lattice, and of those only rev-vdW-DF2 has dispersion. The cell keeps the untreated lattice, so a modified layer can be strained. Energies have no zero-point, thermal or spin–orbit terms, and none is a barrier. These values haven't been checked against measurements. The starting surface is a rearranged form, which a search with nothing added found below the surface as it was first made."}, {"for": ["Cl", "Br"], "about": "r²SCAN+rVV10, on the lowest structures that a search on learned potentials and DFT's relaxations found. A mean or a change counts from the starting surface. RPBE, rev-vdW-DF2 and HSE06 are single points on the r²SCAN+rVV10 structures and lattice, and of those only rev-vdW-DF2 has dispersion. The cell keeps the untreated lattice, so a modified layer can be strained. Energies have no zero-point, thermal or spin–orbit terms, and none is a barrier. These values haven't been checked against measurements. The starting surface is a rearranged form, which a search with nothing added found below the surface as it was first made. A rebuilt layer's shift of levels depends on the structure that its search ended in, which all the methods share. In 76 such layers a second search moved it by a mean 22% (0.24 eV) in r²SCAN+rVV10, and by up to 2 eV, with a change of sign. It moved 78 plain overlayers' shifts by a mean 4%, and seven of those by 0.05 to 0.5 eV."}], "members": [{"member": "F", "r²SCAN+rVV10": -0.09, "RPBE": -0.08, "rev-vdW-DF2": -0.08, "HSE06": -0.09}, {"member": "Cl", "r²SCAN+rVV10": 0.99, "RPBE": 0.99, "rev-vdW-DF2": 0.96, "HSE06": 0.98}, {"member": "Br", "r²SCAN+rVV10": 1.29, "RPBE": 1.27, "rev-vdW-DF2": 1.24, "HSE06": 1.29}], "agreement": {"margin": 0.03, "all methods": {"on_each_member's_sign": {"agree": 3, "disagree": 0}, "on_each_pair's_order": {"agree": 3, "disagree": 0}}, "RPBE against r²SCAN+rVV10": {"on_each_member's_sign": {"agree": 3, "disagree": 0}, "on_each_pair's_order": {"agree": 3, "disagree": 0}, "mean_difference": -0.00333, "mean_absolute_difference_as_percent_of_the_mean_size": 1.3, "mean_absolute_difference_in_changes_between_members_as_percent_of_their_mean_size": 2.2}, "rev-vdW-DF2 against r²SCAN+rVV10": {"on_each_member's_sign": {"agree": 3, "disagree": 0}, "on_each_pair's_order": {"agree": 3, "disagree": 0}, "mean_difference": -0.0233, "mean_absolute_difference_as_percent_of_the_mean_size": 3.8, "mean_absolute_difference_in_changes_between_members_as_percent_of_their_mean_size": 4.3}, "HSE06 against r²SCAN+rVV10": {"on_each_member's_sign": {"agree": 3, "disagree": 0}, "on_each_pair's_order": {"agree": 3, "disagree": 0}, "mean_difference": -0.00333, "mean_absolute_difference_as_percent_of_the_mean_size": 0.4, "mean_absolute_difference_in_changes_between_members_as_percent_of_their_mean_size": 0.7}}}]}